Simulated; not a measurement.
{"material": "R-3m Bi(0001) on I-42d AgGaS₂(110)", "family": "metals on semiconductors and insulators", "design": {"substrate": "AgGaS2", "film": "Bi", "fit": 1}, "method": "One abrupt interface between two stoichiometric slabs in vacuum, at 0 K, with the film strained to the substrate. Indices are on the axes of each space group's standard setting. Each crystal was relaxed beforehand in r²SCAN+rVV10 in VASP. The learned potential PET-MAD ranked its faces and endings, and with D3 chose the arrangement, and but for magnetic metals and some other magnets set the film's thinning and inner displacements and each slab's far face, which DFT holds as they are. r²SCAN+rVV10 in our DFT code (PAW, 480 eV, dipole correction) relaxed up to 6 Å on each side of the interface, and the same atoms of each slab alone, for up to three pairs of endings. The values are those of the pair with the highest work of separation less the cost of its two cuts, which is the potential's less what the bare slabs gain in DFT. Band edges are those of the unstrained bulk crystals in HSE06, plus any spin–orbit shift from r²SCAN in VASP, lined up by the atoms' potentials in each slab's middle, and followed to the interface along any field there.", "check_against_measurements": {"summary": "The barriers were compared with published measurements on 249 pairs, whatever face was measured and with a pair's two barriers related by its measured gap, and were 0.45 eV off for electrons and 0.53 for holes (root mean square), with the largest misses on wide gaps. Their differences between two substrates under one metal beat predicting none, though for electrons only narrowly without the gaps of over 5 eV, but those between two metals on one substrate didn't: they were 0.44 eV off against 0.38, though 70% of those measured at 0.2 eV or more had the right sign. The works were compared with those of 62 pairs, mostly from liquid drops on ceramics or glass and then raised by 28% (the median by which the solid metals' calculated surface energies exceed their liquids' measured surface tensions), and were 0.76 J/m² too high on average, most of all on nitrides, SiC and diamond, and their differences were worse than predicting none (1.04 against 0.54 J/m²). The dipole is unchecked. Where two metals' barriers were calculated to differ by 0.65 eV or more, the measured difference was typically a third of that, so a ranking of metals is the calculation's, and may not hold in real contacts. The 25 electron barriers that were calculated at 0.6 eV or less, with 1.5 eV or more for holes, were 0.5 eV too low on average. About a fifth of the library was added after this comparison: most of its magnets, ordered alloys and semimetals, every crystal of over 24 atoms, and those with Pr, Nd or a noble gas. Eleven electron barriers with those metals, seven of them Cr's, were then 0.77 eV off, or 0.43 without Cr on BN, which was 2.2 eV too low. Three more were stopped unfinished.", "properties": {"electron barrier": {"bar": "missed, with an error in a change of substrate of 0.63 eV, against a bar of 0.40 and 1.31 for predicting no change", "least_change_taken_as_resolved": "0.65 eV"}, "hole barrier": {"bar": "missed, with an error in a change of substrate of 0.80 eV, against a bar of 0.40 and 1.71 for predicting no change", "least_change_taken_as_resolved": "0.8 eV"}}, "failed": {"a barrier's change between two metals on one substrate": "an error of 0.44 eV, against a bar of 0.40 and 0.38 for predicting no change", "work of separation": "an error in a change of 1.04 J/m², against a bar of 0.45 and 0.54 for predicting no change"}}, "known_limit": "Against measurements of liquid metals on crystals with a gap, this method's works of separation did worse than predicting no change. They are those of ideal, clean faces, and can be many times the measured ones, above all on diamond, SiC and nitrides. Our DFT code often warns that a k-mesh, which is shifted off Γ, lacks the crystal's symmetry. For 107 bulk crystals with that warning, the HSE06 gaps were within 0.1 eV of VASP's. Its effect on the slabs is untested.", "warnings": ["Nothing tests how far the two crystals would react in time, or whether this interface could be grown. Other faces, endings or oxygen contents can give very different values."], "caution": "Some of these results are doubtful; see the notes after them.", "substrate": {"formula": "AgGaS2", "space_group": "I-42d", "lattice_lengths_A": [5.735, 5.735, 10.313], "face": "(110)", "cells_in_the_ending": 1, "outer_planes_before_relaxing": "AgGaS, S at 0.3 Å, AgGaS at 2.1 Å, S at 2.3 Å", "on_the_relaxed_bare_face": "each element's outermost atom lies at a depth of 0.0 Å for S, 1.0 Å for Ag and 1.0 Å for Ga", "hse06_gap_eV": 2.27, "r2scan_rvv10_gap_without_spin_orbit_coupling_eV": 1.56, "spin_orbit_coupling_included": true, "bare_ionisation_energy_eV": 6.52, "bare_electron_affinity_eV": 4.25}, "film": {"formula": "Bi", "space_group": "R-3m", "lattice_lengths_A": [4.524, 4.524, 12.052], "face": "(0001)", "cells_in_the_ending": 1, "outer_planes_before_relaxing": "Bi, Bi at 1.6 Å", "note": "The lattice lengths are the unstrained crystal's, and the bare levels the strained film's.", "bare_work_function_eV": 4.16}, "fit": "7 cells of Bi(0001) on 3 of AgGaS₂(110), with [10-10] along [1-10], in 125.5 Å² and 174 atoms; the film is strained by +3.5% and −2.3% in the plane and −0.5% along its normal", "values": {"electron_barrier_eV": 0.87, "hole_barrier_eV": 1.4, "work_of_separation_J_per_m2": 0.39, "shortest_distance_across_A": 2.87, "interface_dipole_eV": -0.96}, "standard_errors": {}, "definitions": {"electron_barrier_eV": "The substrate's conduction edge less the Fermi level.", "hole_barrier_eV": "The Fermi level less the substrate's valence edge.", "work_of_separation_J_per_m2": "The energy to part the interface into two relaxed slabs, with the film still strained.", "shortest_distance_across_A": "The shortest distance between an atom of the substrate and one of the film.", "interface_dipole_eV": "How far joining raises the film's levels against the substrate's, from where a common vacuum level puts them."}, "search": ["the learned potential PET-MAD, with D3's dispersion, relaxed 32 placings, and has a work of separation of 0.41 J/m² for this one", "AgGaS₂ ends, before relaxing and in one cell of its face, in AgGaS, S at 0.3 Å, AgGaS at 2.1 Å, S at 2.3 Å", "Bi ends, before relaxing and in one cell of its face, in Bi, Bi at 1.6 Å"], "other_endings": [], "bonding": "shortest distance across 2.87 Å (Bi–Ga, the film's atom first); contacts within 1.17 times their covalent radii and 0.7 Å of both atoms' shortest: Bi–Ga 1.6 per nm² at 2.87–2.92 Å, Bi–Ag 2.4 per nm² at 2.96–3.38 Å", "structure": {"cell_A": [[5.013, 6.375, 0.0], [-14.667, 6.375, 0.0], [0.0, 0.0, 48.0]], "symbols": "S Ag Ga S S Ag Ga S S Ag Ga S S Ag Ga S S Ag Ga S S Ag Ga S S Ag Ga S S Ag Ga S S Ag Ga S S Ag Ga S S Ag Ga S S Ag Ga S S Ag Ga S S Ag Ga S S Ag Ga S S Ag Ga S S Ag Ga S S Ag Ga S S Ag Ga S S Ag Ga S S Ag Ga S S Ag Ga S S Ag Ga S S Ag Ga S S Ag Ga S S Ag Ga S S Ag Ga S S Ag Ga S S Ag Ga S S Ag Ga S S Ag Ga S S Ag Ga S S Ag Ga S Bi Bi Bi Bi Bi Bi Bi Bi Bi Bi Bi Bi Bi Bi Bi Bi Bi Bi Bi Bi Bi Bi Bi Bi Bi Bi Bi Bi Bi Bi Bi Bi Bi Bi Bi Bi Bi Bi Bi Bi Bi Bi", "substrate_atoms": 132, "positions_from_the_learned_potential_A": [[-10.27, 5.71, 7.4], [-5.84, 9.91, 8.37], [-8.57, 6.54, 8.43], [-8.06, 8.69, 8.05], [-8.67, 11.9, 9.82], [-4.6, 6.26, 9.7], [-8.9, 9.62, 9.94], [-4.47, 8.81, 10.16], [-7.79, 8.91, 11.83], [-8.13, 6.39, 12.0], [-5.61, 9.56, 11.99], [-10.49, 5.46, 12.1], [-4.68, 8.64, 13.85], [-8.88, 9.56, 14.01], [-4.83, 6.38, 14.01], [-8.55, 12.07, 14.16], [-10.28, 5.7, 15.88], [-5.6, 9.56, 16.04], [-8.11, 6.38, 16.04], [-7.96, 8.64, 16.19], [-8.74, 11.83, 17.91], [-4.83, 6.38, 18.06], [-8.88, 9.56, 18.06], [-4.49, 8.89, 18.22], [-7.77, 8.89, 19.94], [-8.11, 6.38, 20.09], [-5.6, 9.56, 20.09], [-10.47, 5.46, 20.24], [-4.68, 8.64, 21.96], [-8.88, 9.56, 22.12], [-4.83, 6.38, 22.12], [-8.55, 12.07, 22.27], [-10.29, 5.71, 24.0], [-5.67, 9.59, 24.08], [-8.11, 6.38, 24.13], [-8.0, 8.65, 24.3], [-8.76, 11.82, 26.01], [-4.71, 6.16, 26.12], [-8.99, 9.54, 26.16], [-4.47, 8.76, 26.19], [-7.76, 9.03, 28.02], [-8.17, 6.53, 27.98], [-5.79, 9.97, 27.47], [-10.37, 5.46, 28.49], [2.85, 5.71, 7.4], [2.27, 3.53, 8.37], [4.55, 6.54, 8.43], [0.04, 2.32, 8.05], [-0.56, 5.52, 9.82], [-11.16, 6.26, 9.7], [-0.79, 3.25, 9.94], [-11.03, 8.81, 10.16], [0.32, 2.53, 11.83], [-0.02, 0.02, 12.0], [2.5, 3.18, 11.99], [2.63, 5.46, 12.1], [-11.24, 8.64, 13.85], [-0.77, 3.19, 14.01], [-11.39, 6.38, 14.01], [-0.44, 5.7, 14.16], [2.84, 5.7, 15.88], [2.51, 3.19, 16.04], [0.0, 0.0, 16.04], [0.14, 2.27, 16.19], [-0.63, 5.46, 17.91], [-11.39, 6.38, 18.06], [-0.77, 3.19, 18.06], [-11.05, 8.89, 18.22], [0.33, 2.51, 19.94], [0.0, 0.0, 20.09], [2.51, 3.19, 20.09], [2.65, 5.46, 20.24], [-11.24, 8.64, 21.96], [-0.77, 3.19, 22.12], [-11.39, 6.38, 22.12], [-0.44, 5.7, 22.27], [2.83, 5.71, 24.03], [2.47, 3.19, 24.14], [-0.01, 0.02, 24.13], [0.1, 2.3, 24.34], [-0.58, 5.48, 26.06], [-11.33, 6.18, 26.27], [-0.79, 3.22, 26.25], [-11.12, 8.78, 26.34], [0.28, 2.53, 28.13], [4.59, 6.49, 27.9], [2.47, 3.21, 28.18], [2.49, 5.38, 28.6], [-3.71, 5.71, 7.4], [-4.29, 3.53, 8.37], [-2.01, 6.54, 8.43], [-1.5, 8.69, 8.05], [-7.12, 5.52, 9.82], [1.96, 6.26, 9.7], [-7.35, 3.25, 9.94], [-2.92, 2.44, 10.16], [-1.23, 8.91, 11.83], [-1.57, 6.39, 12.0], [-4.06, 3.18, 11.99], [-3.93, 5.46, 12.1], [-3.14, 2.27, 13.85], [-7.33, 3.19, 14.01], [1.73, 6.38, 14.01], [-7.0, 5.7, 14.16], [-3.72, 5.7, 15.88], [-4.05, 3.19, 16.04], [-1.55, 6.38, 16.04], [-1.4, 8.64, 16.19], [-7.19, 5.46, 17.91], [1.73, 6.38, 18.06], [-7.33, 3.19, 18.06], [-2.95, 2.51, 18.22], [-1.21, 8.89, 19.94], [-1.55, 6.38, 20.09], [-4.05, 3.19, 20.09], [-3.91, 5.46, 20.24], [-3.14, 2.27, 21.96], [-2.32, 9.56, 22.12], [1.73, 6.38, 22.12], [-7.0, 5.7, 22.27], [-3.66, 5.64, 23.94], [-3.96, 3.1, 24.25], [-1.5, 6.37, 24.16], [-1.35, 8.64, 24.28], [-7.15, 5.45, 25.96], [1.87, 6.29, 26.33], [-2.32, 9.55, 26.13], [-2.96, 2.5, 26.52], [-1.34, 9.0, 28.09], [-1.79, 6.48, 28.08], [-4.25, 3.52, 28.13], [-4.12, 5.7, 28.47], [-1.09, 7.37, 40.6], [-6.98, 3.46, 39.01], [-3.58, 7.78, 36.47], [-0.98, 7.51, 34.89], [-6.03, 8.18, 32.48], [-3.47, 7.94, 30.81], [-4.56, 10.11, 40.6], [-10.45, 6.2, 39.01], [-7.05, 10.51, 36.47], [-4.45, 10.25, 34.89], [-9.57, 10.93, 32.49], [-6.96, 10.66, 30.95], [-5.33, 5.55, 40.6], [-6.21, 8.02, 39.01], [-7.82, 5.96, 36.47], [-5.22, 5.69, 34.89], [-10.28, 6.36, 32.43], [-7.65, 6.12, 30.88], [-13.05, 6.46, 40.6], [0.74, 2.55, 39.01], [-0.87, 0.49, 36.47], [-12.95, 6.6, 34.89], [1.63, 7.16, 32.45], [-0.74, 0.63, 30.91], [-8.81, 8.28, 40.6], [-9.68, 10.75, 39.01], [-11.3, 8.69, 36.47], [-8.69, 8.42, 34.9], [0.86, 2.86, 32.34], [-11.2, 8.84, 30.84], [-1.86, 2.82, 40.6], [-2.73, 5.29, 39.01], [-4.35, 3.23, 36.47], [-1.75, 2.96, 34.91], [-6.81, 3.62, 32.39], [-4.1, 3.31, 31.0], [2.39, 4.64, 40.6], [1.51, 7.11, 39.01], [-0.1, 5.05, 36.47], [2.49, 4.77, 34.89], [-2.52, 5.53, 32.43], [-0.03, 5.29, 30.65]], "relaxed_positions_A": [[-10.27, 5.71, 7.4], [-5.84, 9.91, 8.37], [-8.57, 6.54, 8.43], [-8.06, 8.69, 8.05], [-8.67, 11.9, 9.82], [-4.6, 6.26, 9.7], [-8.9, 9.62, 9.94], [-4.47, 8.81, 10.16], [-7.79, 8.91, 11.83], [-8.13, 6.39, 12.0], [-5.61, 9.56, 11.99], [-10.49, 5.46, 12.1], [-4.68, 8.64, 13.85], [-8.88, 9.56, 14.01], [-4.83, 6.38, 14.01], [-8.55, 12.07, 14.16], [-10.28, 5.7, 15.88], [-5.6, 9.56, 16.04], [-8.11, 6.38, 16.04], [-7.96, 8.64, 16.19], [-8.74, 11.83, 17.91], [-4.83, 6.38, 18.06], [-8.88, 9.56, 18.06], [-4.49, 8.89, 18.22], [-7.77, 8.89, 19.94], [-8.11, 6.38, 20.09], [-5.6, 9.56, 20.09], [-10.47, 5.46, 20.24], [-4.68, 8.64, 21.96], [-8.88, 9.56, 22.12], [-4.83, 6.38, 22.12], [-8.55, 12.07, 22.27], [-10.29, 5.71, 24.0], [-5.67, 9.59, 24.09], [-8.12, 6.37, 24.13], [-8.0, 8.64, 24.3], [-8.74, 11.81, 25.99], [-4.7, 6.18, 26.14], [-8.97, 9.54, 26.16], [-4.47, 8.78, 26.19], [-7.77, 9.03, 28.03], [-8.14, 6.52, 27.99], [-5.79, 9.98, 27.5], [-10.38, 5.49, 28.48], [2.85, 5.71, 7.4], [2.27, 3.53, 8.37], [4.55, 6.54, 8.43], [0.04, 2.32, 8.05], [-0.56, 5.52, 9.82], [-11.16, 6.26, 9.7], [-0.79, 3.25, 9.94], [-11.03, 8.81, 10.16], [0.32, 2.53, 11.83], [-0.02, 0.02, 12.0], [2.5, 3.18, 11.99], [2.63, 5.46, 12.1], [-11.24, 8.64, 13.85], [-0.77, 3.19, 14.01], [-11.39, 6.38, 14.01], [-0.44, 5.7, 14.16], [2.84, 5.7, 15.88], [2.51, 3.19, 16.04], [0.0, 0.0, 16.04], [0.14, 2.27, 16.19], [-0.63, 5.46, 17.91], [-11.39, 6.38, 18.06], [-0.77, 3.19, 18.06], [-11.05, 8.89, 18.22], [0.33, 2.51, 19.94], [0.0, 0.0, 20.09], [2.51, 3.19, 20.09], [2.65, 5.46, 20.24], [-11.24, 8.64, 21.96], [-0.77, 3.19, 22.12], [-11.39, 6.38, 22.12], [-0.44, 5.7, 22.27], [2.82, 5.72, 24.02], [2.46, 3.21, 24.15], [-0.01, 0.02, 24.13], [0.1, 2.29, 24.34], [-0.58, 5.48, 26.05], [-11.32, 6.22, 26.3], [-0.79, 3.21, 26.26], [-11.11, 8.79, 26.33], [0.29, 2.52, 28.13], [4.59, 6.48, 27.85], [2.49, 3.21, 28.19], [2.5, 5.39, 28.6], [-3.71, 5.71, 7.4], [-4.29, 3.53, 8.37], [-2.01, 6.54, 8.43], [-1.5, 8.69, 8.05], [-7.12, 5.52, 9.82], [1.96, 6.26, 9.7], [-7.35, 3.25, 9.94], [-2.92, 2.44, 10.16], [-1.23, 8.91, 11.83], [-1.57, 6.39, 12.0], [-4.06, 3.18, 11.99], [-3.93, 5.46, 12.1], [-3.14, 2.27, 13.85], [-7.33, 3.19, 14.01], [1.73, 6.38, 14.01], [-7.0, 5.7, 14.16], [-3.72, 5.7, 15.88], [-4.05, 3.19, 16.04], [-1.55, 6.38, 16.04], [-1.4, 8.64, 16.19], [-7.19, 5.46, 17.91], [1.73, 6.38, 18.06], [-7.33, 3.19, 18.06], [-2.95, 2.51, 18.22], [-1.21, 8.89, 19.94], [-1.55, 6.38, 20.09], [-4.05, 3.19, 20.09], [-3.91, 5.46, 20.24], [-3.14, 2.27, 21.96], [-2.32, 9.56, 22.12], [1.73, 6.38, 22.12], [-7.0, 5.7, 22.27], [-3.66, 5.65, 23.94], [-3.96, 3.11, 24.26], [-1.51, 6.37, 24.16], [-1.36, 8.64, 24.28], [-7.15, 5.44, 25.95], [1.86, 6.3, 26.35], [-2.31, 9.55, 26.14], [-2.96, 2.5, 26.51], [-1.33, 8.98, 28.1], [-1.81, 6.48, 28.04], [-4.23, 3.51, 28.16], [-4.13, 5.7, 28.48], [-1.08, 7.4, 40.61], [-6.96, 3.49, 39.02], [-3.57, 7.81, 36.48], [-0.97, 7.53, 34.89], [-6.04, 8.18, 32.52], [-3.51, 7.94, 30.8], [-4.55, 10.13, 40.61], [-10.44, 6.22, 39.02], [-7.04, 10.54, 36.48], [-4.45, 10.27, 34.88], [-9.6, 10.91, 32.5], [-6.99, 10.64, 30.95], [-5.32, 5.58, 40.61], [-6.2, 8.05, 39.02], [-7.81, 5.98, 36.48], [-5.22, 5.71, 34.88], [-10.26, 6.34, 32.43], [-7.63, 6.09, 30.87], [-13.04, 6.49, 40.61], [0.75, 2.58, 39.02], [-0.86, 0.52, 36.48], [-12.94, 6.62, 34.88], [1.63, 7.12, 32.5], [-0.76, 0.63, 30.91], [-8.79, 8.31, 40.61], [-9.67, 10.78, 39.02], [-11.28, 8.72, 36.48], [-8.69, 8.44, 34.89], [0.85, 2.86, 32.37], [-11.21, 8.81, 30.83], [-1.85, 2.85, 40.61], [-2.72, 5.31, 39.02], [-4.34, 3.25, 36.48], [-1.74, 2.98, 34.89], [-6.82, 3.6, 32.42], [-4.1, 3.27, 31.02], [2.4, 4.67, 40.61], [1.52, 7.13, 39.02], [-0.09, 5.07, 36.48], [2.5, 4.78, 34.89], [-2.53, 5.55, 32.44], [-0.04, 5.27, 30.65]], "largest_force_eV_per_A": 0.043}, "notes_on_the_results": {"warnings": ["Bi has few states at its Fermi level, which its faces, strain or doping can therefore move, and it's calculated without spin–orbit coupling."]}, "run_times": ["structure search with the learned potential PET-MAD and D3 (174 atoms): 290 s on 16 vCPUs (AMD EPYC).", "r²SCAN+rVV10 potentials and edges of a bulk crystal in our DFT code (8 atoms): 6 s on 16 vCPUs (AMD EPYC).", "HSE06 band edges of a bulk crystal in our DFT code (8 atoms): 11 s on 16 vCPUs (AMD EPYC).", "r²SCAN+rVV10 relaxation of a slab in our DFT code, 3 runs (42 to 174 atoms): 64 to 548 s each on 16 vCPUs (Intel Xeon).", "r²SCAN+rVV10 single point of a slab in our DFT code (174 atoms): 189 s on 60 vCPUs (AMD EPYC).", "r²SCAN+rVV10 single point of a slab in our DFT code, 2 runs (42 to 132 atoms): 56 to 376 s each on 16 vCPUs (Intel Xeon)."]}